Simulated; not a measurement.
{"property": "local vibrational modes of a defect", "host": "4H-SiC", "formula": "SiC", "defect": "Al on a site of Si paired with P on a site of Si", "symbol": "Al_Si–P_Si", "charge": "0", "space_group_of_the_host": "P6_3mc", "series": ["Local modes of P on a site of Si paired with another defect, in 4H-SiC", "Local modes of Al_Si–P_Si in 4H-SiC, by charge", "Local modes of Al_Si–P_Si(0) across hosts"], "method": "Every value is calculated by DFT, and not measured, in the plane-wave PAW program VASP 6.6.1, and is in the meta-GGA r²SCAN unless it's under another method's name. The cell has 96 sites, on the lattice of r²SCAN in our DFT code, with one mean-value k-point, a cutoff of 500 eV and the PAW files Al, C_GW_new, P_GW and Si. Each run began with a rough one in PBEsol. The form and spin that it starts from were the lowest at this charge in HSE06, in a search of many sites, shapes and spins in our DFT code, on an earlier build, in which this charge is stable for some Fermi levels. That leaves out states whose carrier spreads into the host's bands. Such a search misses a lower form in about 4% of cases. r²SCAN relaxed that start, and moved the light atom (P#1) by ±0.02 Å along three axes. The other force constants began as the perfect supercell's in r²SCAN, with guessed springs for new bonds. Those that a local mode needs were then calculated, by further moves along it, until at least 95% of it lay along calculated moves. That analysis is by our own code. To compare methods, the screened hybrid HSE06 and the GGAs PBEsol and RPBE were each set to relax the defect in that cell, and to move one light atom there along its stiffest axis. All keep that one lattice. Each method's own would change its values. There is no dispersion term, spin–orbit coupling, temperature or zero-point expansion of the lattice.", "lab_check": "For modes of heavier atoms, r²SCAN passed a check against 45 measured lines in semiconductors, with none in an oxide. It found no mode for one. Its harmonic values of the rest were 2.0% off on average and 9% at worst, and its changes between defects in one host were 8% off, with the right sign in 269 of the 270 that were over 3%. HSE06 was about 2% off, and PBEsol and RPBE 3 to 4% too low. Over both H and heavier atoms, 45 isotope shifts were 4.6% off. Most of the measured lines were read in abstracts, reviews and tables, and no mode in a gap of the host's bands was among them.", "known_error": "In 95 defects in oxides, nitrides and other crystals with wide gaps, a cell of about twice this size changed local modes by 0.5% on average and 2.6% at most, but for one that relaxed otherwise. A 2×2×2 k-mesh changed those of about 120 defects by 0.2% on average and 3% at most. Harder PAW files at 950 eV changed 115 defects' modes by 0.5% on average and 7% at most. Moving every atom changed three defects' by at most 0.2%. A mode near a band's edge can count as local in one cell and not in another, and one can be missed if it's weakly localised, above all in a gap, or if it lies mostly on a displaced neighbour. Under 1,000 cm⁻¹ HSE06's values, which come from its forces, are now and then rough. ", "definitions": "A local mode here lies outside the perfect crystal's phonon bands (over 1% above their top, or in a gap and 2.5% clear of them), and has at least 30% of its kinetic energy on the light atoms and their neighbours. The defect's other atoms may have modes of their own, which are given apart, and only where they were calculated and lie over 2% above the bands. The point group is that of the atoms within about 3 Å of the defect, to 0.05 Å. Modes that it makes degenerate are given as one, at their mean, since the cell's shape and its k-points can split them, and can lower the point group too. Wavenumbers are harmonic unless they're called anharmonic, and are for each element's commonest isotope. Whether a mode shows in infrared absorption or Raman scattering isn't calculated. A light atom's force constants and own wavenumbers are with every other atom held, along its three principal axes, and aren't lines of a spectrum. Its quartiles are those of the wavenumbers among which its kinetic energy along that axis is shared once all atoms move. Inside the host's bands these are rough, since they rest mostly on the perfect crystal's force constants, and are no sharp lines. A small v is a vacancy.", "structure_in_r²SCAN": {"shape": "One Al lies on a 4-fold site of Si, with 4 C at 1.96 to 2.01 Å. One P lies on a 4-fold site of Si, with 4 C at 1.78 to 1.84 Å. Those two atoms are 3.09 Å apart.", "point_group": "C1", "atoms_Å": {"P#1": "0.000 0.000 0.000", "C#2": "1.467 0.785 -0.619", "C#3": "-0.023 -1.723 -0.590", "C#4": "-1.497 0.870 -0.595", "C#5": "-0.013 0.007 1.838", "Al#6": "1.518 2.690 0.009"}, "largest_force_left_eV/Å": 0.003}, "electrons_in_r²SCAN": {"net_spin_μB": 0, "least_gap_within_one_spin_at_the_k_point_eV": 3.04, "energies_of_other_net_spins_above_it_unrelaxed_eV": {"2 μB": 3.02}}, "top_of_the_host's_phonon_bands_in_r²SCAN": "956 cm⁻¹, from the force constants of a perfect cell of 160 sites. Those lack the long-range field of the longest longitudinal optical waves, which may lie higher, or in a gap. Without that field a gap among the optical bands can also close, and a mode in it then isn't listed.", "local_modes": "In r²SCAN none was found about P#1, whose motion is shared among the host's own modes, or only weakly localised.", "light_atoms_in_r²SCAN": [{"atom": "P#1", "neighbours_Å": {"C#2": 1.775, "C#3": 1.821, "C#4": 1.831, "C#5": 1.838}, "principal_axes": [{"axis": "-0.84 -0.47 0.29", "force_constant_eV/Å²": 33.2, "own_wavenumber_cm⁻¹": 540, "quartiles_cm⁻¹": [340, 440, 610]}, {"axis": "-0.48 0.88 0.04", "force_constant_eV/Å²": 29.7, "own_wavenumber_cm⁻¹": 511, "quartiles_cm⁻¹": [370, 430, 560]}, {"axis": "0.27 0.11 0.96", "force_constant_eV/Å²": 29.0, "own_wavenumber_cm⁻¹": 505, "quartiles_cm⁻¹": [330, 430, 580]}]}], "own_wavenumber_of_P#1_along_its_stiffest_axis": {"by_method_cm⁻¹": {"r²SCAN": 540, "HSE06": 549, "PBEsol": 534, "RPBE": 534}, "methods'_range_as_%_of_their_mean": 2.7}, "bonds_by_method_Å": {"mean from P#1 to C#2, C#3, C#4 and C#5": {"r²SCAN": 1.816, "HSE06": 1.814, "PBEsol": 1.814, "RPBE": 1.818}}, "host_crystal": {"primitive_cell_Å": ["3.0779 0.0000 0.0000", "-1.5390 2.6655 0.0000", "0.0000 0.0000 10.0772"], "supercell_matrices": {"96 sites": [[4, 2, 0], [-2, 2, 0], [1, 2, 1]]}}, "run_times": ["r²SCAN relaxation, force constants and local modes, in VASP, in the small cell (96 atoms): 685 s on 16 vCPUs (AMD EPYC).", "HSE06 relaxation and displacements, in VASP, in the small cell (96 atoms): 412 s on 32 vCPUs (Intel Xeon).", "PBEsol relaxation and displacements, in VASP, in the small cell (96 atoms): 177 s on 16 vCPUs (Intel Xeon).", "RPBE relaxation and displacements, in VASP, in the small cell (96 atoms): 192 s on 16 vCPUs (AMD EPYC).", "r²SCAN single point at another spin, in VASP, in the small cell (96 atoms): 135 s on 16 vCPUs (AMD EPYC)."]}